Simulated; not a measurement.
{"formula": "SnIrS", "space_group": "P2_1/c", "property": "Bader charges", "method": {"name": "r²SCAN, with Bader's analysis of the density", "program": "our DFT code", "known_error": "In our tests on over 100 crystals, our DFT code's and VASP's mean charges of an element differed by 0.01 e in the median, and by about 0.3 e at most, in perchlorates, where our DFT code's match a calculation with all the electrons."}, "notes": ["A Bader charge is not an oxidation state: in a salt it's usually smaller, and in an alloy it also counts how the atoms share the space.", "Our own script averages the atoms' charges, and gives any maximum of the density on a bond between two like atoms of a non-metal or metalloid to those atoms.", "The values leave out spin–orbit coupling."], "caution": "The crystal's structure or ground state is in some doubt; see the notes after the results.", "structure": {"cell": {"a": 6.211, "b": 6.248, "c": 6.449, "beta": 114.25}, "sites": [["Sn", "4e", 0.1676, 0.1368, 0.3192], ["Ir", "4e", 0.2527, 0.5135, 0.2148], ["S", "4e", 0.3457, 0.6226, 0.6179]], "relaxed_in": "r²SCAN", "starting_structure": "a guess, made by putting other elements into a known structure and scaling its cell"}, "values": {"mean_charges_e": {"Sn": 0.98, "Ir": -0.35, "S": -0.63}, "mean_basin_volumes_Å3": {"Sn": 18.3, "Ir": 19.7, "S": 19.1}}, "ground_state": {"method": "r²SCAN", "program": "our DFT code", "energy_above_hull_meV_per_atom": 110, "magnetic_order": "none"}, "repeats": [{"of": "Bader's analysis", "report": ["The program critic2 divided VASP's r²SCAN density of our DFT code's structure among the atoms by Bader's method.", "Bader charges, in e, as each element's mean: Sn +0.97, Ir −0.35 and S −0.63."]}], "notes_on_the_results": {"notes": ["The remaining notes are on the crystal's structure and ground state.", "The crystal lies 110 meV per atom above another structure of this formula, one from our own calculations in space group P2_1/c too but with its atoms arranged differently.", "In r²SCAN, a gap as narrow as this crystal's is often half the real one, or less."]}, "run_times": {"this_property": ["Our DFT code, r²SCAN single point with Bader charges (12 atoms, 180 k-points): 29 s on 4 vCPUs (AMD EPYC)."]}}